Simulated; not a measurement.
{"formula": "Y2Ru3Si5", "space_group": "P4/mnc", "property": "orbital make-up of the electronic states", "method": {"name": "r²SCAN, with Löwdin's projections of the states", "program": "our DFT code", "known_error": "In our tests on 61 crystals, our DFT code and VASP agreed within 0.05 eV on a centre and 1 point on a share nine times in ten, but another choice of orbitals often changes a share by 10 to 60% of itself, and typically moves a centre by 0.1 eV, or by 0.3 for an early metal's d and 0.7 for a metal's p."}, "notes": ["Our DFT code projects the states on free atoms' orbitals, made orthogonal by Löwdin's method, and our own script averages over energy, so counts and shares are approximate.", "A shell's centre is the mean energy of the middle 80% of its filled states, over all its element's atoms, and its marks are the means around their 10% and 90% points. Its count includes its share of the bonds, so a formally empty shell has one too.", "Energies are from the Fermi level, and states are counted down to −12 eV, or −17 for Y 4d and Si 3p. A shell may have gaps between its marks, so its centre is a mean and needn't be a level. Weight in a distant band can pull a mark far out, and the centre too.", "Densities of states are of both spins, and are converged to about 5%, except beside narrow peaks and in dips. Those at the Fermi level are averaged over about 0.1 eV, so beside a steep edge they take in its tail.", "The rest of the states lies in shells that aren't named, such as most elements' outer s, or in no orbital, as between the atoms. Most metals' empty p shells aren't projected on, so their neighbours' counts and shares take in part of that weight.", "The d shell of Y is wide enough to take in part of the neighbours' states, so its weight in the filled states and at the Fermi level can be too high."], "caution": "The crystal's structure or ground state is in some doubt; see the notes after the results.", "structure": {"cell": {"a": 10.693, "c": 5.615}, "sites": [["Y", "8h", 0.0723, 0.2361, 0], ["Ru", "4d", 0, 0.5, 0.25], ["Ru", "8h", 0.3549, 0.625, 0], ["Si", "4e", 0, 0, 0.2586], ["Si", "8g", 0.1732, 0.6732, 0.25], ["Si", "8h", 0.1798, 0.4769, 0]], "relaxed_in": "r²SCAN", "starting_structure": "a guess, made by putting other elements into another crystal's structure, and relaxing or resizing it with learned potentials"}, "values": {"filled_shells": {"Y 4d": {"electrons_per_atom": 2.3, "centre_eV": -2.87, "lower_mark_eV": -7.7, "upper_mark_eV": -0.5}, "Ru 4d": {"electrons_per_atom": 7.5, "centre_eV": -2.92, "lower_mark_eV": -5.8, "upper_mark_eV": -1.0}, "Si 3p": {"electrons_per_atom": 2.7, "centre_eV": -3.94, "lower_mark_eV": -7.8, "upper_mark_eV": -1.2}}, "states_at_the_fermi_level_per_eV_per_atom": 0.24, "mean_states_per_eV_per_atom_in_ranges_from_the_fermi_level": {"−1.5 to 0 eV": 0.56, "−0.3 to 0 eV": 0.37, "0 to 0.3 eV": 0.28, "0 to 1.5 eV": 0.32}, "shares_at_the_fermi_level_percent": {"Ru 4d": 41, "Si 3p": 28, "Y 4d": 23, "the rest": 8}, "states_at_the_fermi_level_per_eV_per_atom_of_its_element": {"Y 4d": 0.28, "Ru 4d": 0.33, "Si 3p": 0.13}}, "ground_state": {"method": "r²SCAN", "program": "our DFT code", "energy_above_hull_meV_per_atom": 0, "magnetic_order": "none"}, "notes_on_the_results": {"notes": ["Within 1.5 eV of the Fermi level the density of states, per eV and atom and averaged over about 0.1 eV, is highest (1.14) at −1.45 eV. Within 1.5 eV of the Fermi level it is lowest (0.22) at +0.85 eV.", "The remaining notes are on the crystal's structure and ground state.", "Learned potentials relaxed some other structures of this formula and put them higher, and DFT didn't calculate them, so one may still be lower."]}, "run_times": {"this_property": ["Our DFT code, r²SCAN single point with density of states (40 atoms, 112 k-points, 432-point k-mesh for the density of states): 2.4 min on 16 vCPUs (Intel Xeon)."]}}